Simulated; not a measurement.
{"formula": "La2Ag2In", "space_group": "Cmmm", "property": "Bader charges", "method": {"name": "r²SCAN, with Bader's analysis of the density", "program": "our DFT code", "known_error": "In our tests on over 100 crystals, our DFT code's and VASP's mean charges of an element differed by 0.01 e in the median, and by about 0.3 e at most, in perchlorates, where our DFT code's match a calculation with all the electrons."}, "notes": ["A Bader charge is not an oxidation state: in a salt it's usually smaller, and in an alloy it also counts how the atoms share the space.", "Our own script averages the atoms' charges, and gives any maximum of the density on a bond between two like atoms of a non-metal or metalloid to those atoms.", "Electrons between the atoms, as in an electride, count as an atom's unless the density has a maximum there."], "caution": "The crystal's structure or ground state is in some doubt; see the notes after the results.", "structure": {"cell": {"a": 4.739, "b": 15.21, "c": 3.709}, "sites": [["La", "4i", 0, 0.1196, 0], ["Ag", "4j", 0, 0.3007, 0.5], ["In", "2c", 0.5, 0, 0.5]], "relaxed_in": "r²SCAN", "starting_structure": "a guess, made by putting other elements into another crystal's structure, and relaxing or resizing it with learned potentials"}, "values": {"mean_charges_e": {"La": 1.33, "Ag": -0.82, "In": -1.01}, "mean_basin_volumes_Å3": {"La": 24.6, "Ag": 25.4, "In": 33.6}}, "ground_state": {"method": "r²SCAN", "program": "our DFT code", "energy_above_hull_meV_per_atom": 0, "magnetic_order": "none"}, "notes_on_the_results": {"notes": ["The remaining notes are on the crystal's structure and ground state.", "Learned potentials relaxed some other structures of this formula and put them higher, and DFT didn't calculate them, so one may still be lower."]}, "run_times": {"this_property": ["Our DFT code, r²SCAN single point with Bader charges (5 atoms, 672 k-points): 22 s on 4 vCPUs (AMD EPYC)."]}}